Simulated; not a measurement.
{"property": "segregation of a dopant, solute or vacancy to a planar fault", "host": "RuAl", "host_structure": "B2", "fault": "top of the slip by [0 0 1] on (1 1 0)", "guest": "Ta on a site of Ru", "series": ["Guests on sites of Ru at the top of the slip by [0 0 1] on (1 1 0) in B2 RuAl"], "definition": "A segregation energy is that of the cell with the guest at a site, less that with it at the reference, 9.5 Å from the fault's middle. A negative one means that the fault binds the guest. The crystal has slipped by 0.50 of the vector, where its energy is highest, so a negative one lowers the barrier to slip.", "method": "r²SCAN, with plane waves and PAW, in a fixed periodic cell of 120 sites, in which the faults lie 21 Å apart and the guest 8.4 Å from its images. The learned potential PET-MAD, which knows no charge, relaxed 15 starts, with the guest or its neighbours pushed off each site. r²SCAN relaxed every atom, from each ideal site, keeping each start's symmetry, with each atomic plane's centre held sideways. The plane waves faded out smoothly about a cutoff of 450 eV, with Gaussian smearing of 0.2 eV, and energies are taken to zero width. It was relaxed on 3×3×1 k-points, and its energy is on 9×8×3. The DFT code's search for lower electronic states ran on each final structure, on the coarser mesh, and included magnetic ones. PBEsol and RPBE repeated the main sites as single points on r²SCAN's structures, at 360 and 360 eV. The structures were scaled by 0.998 for PBEsol and 1.013 for RPBE, which brings the pure host to that functional's own volume. There is no spin–orbit coupling, and no vibration or temperature. Neighbours are listed out to 3.15 Å, or to 1.22 times the nearest one's distance if that is more.", "known_errors": "These segregation energies haven't been checked against measurements. Wider or longer cells, or denser k-meshes, moved the energies of ten substitutional solutes in nonmagnetic elemental metals by 0.005 eV (5%) on average, and at most by 0.02. Larger cells weren't tried in compounds. A search with three times the starts and no symmetry changed one of 13 cases drawn at random, none of them an interstitial, by over 0.01 eV. That was Ni in TiN, by 0.06, which can leave its site in several directions. A metal's expansion is an estimate, corrected by the finer mesh's stress and a guessed stiffness, and can differ by 0.05 Å from its relaxed structure's.", "doubts": ["Some of these results are doubtful; see the notes after them."], "segregation_energy_on_the_site_nearest_the_fault's_middle_eV": {"r2SCAN": 0.141, "PBEsol": -0.154, "RPBE": -0.06}, "agreement": "The methods disagree on the sign. They span 0.295, or 249% of their mean size.", "lowest_site_near_the_fault": {"height_ang": -5.26, "segregation_energy_eV": {"r2SCAN": -0.104, "PBEsol": -0.128, "RPBE": -0.11}}, "sites": [{"height_ang": -0.91, "segregation_energy_eV": {"r2SCAN": 0.141, "PBEsol": -0.154, "RPBE": -0.06}, "r2SCAN": {"without_the_guest": {"neighbours_ang": "1 Al at 2.441, 4 Al at 2.602, 2 Al at 2.675, 2 Ru at 2.983, 2 Ru at 3.102", "bader_charge_e": -1.7, "moment_muB": 0.39}, "neighbours_ang": "1 Al at 2.607, 4 Al at 2.767, 1 Ru at 2.792, 2 Al at 2.801, 1 Ru at 2.801, 2 Ru at 2.990", "move_off_the_site_ang": 0.0, "bader_charge_e": 0.69, "moment_muB": 0.01, "segregation_on_the_coarser_mesh_eV": 0.155}}, {"height_ang": -3.19, "segregation_energy_eV": {"r2SCAN": 0.493, "PBEsol": 0.335, "RPBE": 0.335}, "r2SCAN": {"without_the_guest": {"neighbours_ang": "2 Al at 2.470, 6 Al at 2.583, 2 Ru at 2.954, 2 Ru at 2.983, 2 Ru at 3.102", "bader_charge_e": -2.39, "moment_muB": 0.03}, "neighbours_ang": "2 Ru at 2.572, 2 Al at 2.680, 2 Al at 2.744, 4 Al at 2.751, 1 Ru at 2.888, 1 Ru at 2.907", "move_off_the_site_ang": 0.23, "bader_charge_e": 0.68, "moment_muB": -0.0, "segregation_on_the_coarser_mesh_eV": 0.481}}, {"height_ang": -5.26, "segregation_energy_eV": {"r2SCAN": -0.104, "PBEsol": -0.128, "RPBE": -0.11}, "r2SCAN": {"without_the_guest": {"neighbours_ang": "6 Al at 2.585, 2 Al at 2.595, 2 Ru at 2.954, 2 Ru at 2.983, 2 Ru at 3.007", "bader_charge_e": -2.11, "moment_muB": -0.01}, "neighbours_ang": "2 Ru at 2.768, 2 Al at 2.772, 3 Al at 2.778, 1 Ru at 2.778, 1 Al at 2.785, 1 Ru at 2.793, 2 Al at 2.808, 2 Ru at 2.904", "move_off_the_site_ang": 0.04, "bader_charge_e": 0.86, "moment_muB": -0.01, "segregation_on_the_coarser_mesh_eV": -0.1}}, {"height_ang": -7.4, "segregation_energy_eV": {"r2SCAN": 0.01}, "r2SCAN": {"without_the_guest": {"neighbours_ang": "4 Al at 2.580, 4 Al at 2.584, 2 Ru at 2.969, 2 Ru at 2.983, 2 Ru at 3.007", "bader_charge_e": -2.14, "moment_muB": -0.01}, "neighbours_ang": "2 Al at 2.762, 4 Al at 2.771, 2 Ru at 2.771, 2 Al at 2.788, 1 Ru at 2.787, 1 Ru at 2.793, 2 Ru at 2.907", "move_off_the_site_ang": 0.04, "bader_charge_e": 0.81, "moment_muB": 0.0, "segregation_on_the_coarser_mesh_eV": -0.021}}, {"height_ang": -9.49, "role": "the reference", "stands_at_eV": 0.0, "r2SCAN": {"without_the_guest": {"neighbours_ang": "6 Al at 2.583, 2 Al at 2.592, 2 Ru at 2.969, 2 Ru at 2.983, 2 Ru at 2.992", "bader_charge_e": -2.1, "moment_muB": 0.01}, "neighbours_ang": "2 Ru at 2.753, 6 Al at 2.768, 2 Al at 2.796, 1 Ru at 2.798, 1 Ru at 2.805, 2 Ru at 2.909", "move_off_the_site_ang": 0.06, "bader_charge_e": 0.83, "moment_muB": 0.0}}], "clean_fault_r2SCAN": {"energy_mJ_per_m2": 1130, "expansion_along_the_normal_ang": 0.31, "volume_for_each_site_ang3": 13.47}, "perfect_crystal_r2SCAN": {"space_group": "Pm-3m (221)", "unstrained_cell_to_which_the_indices_refer": {"a_ang": 2.983, "b_ang": 2.983, "c_ang": 2.983, "alpha": 90.0, "beta": 90.0, "gamma": 90.0}, "bulk_modulus_at_fixed_shape_and_sites_GPa": 220}, "structures_r2SCAN": {"about": "The atoms are those nearest the guest, in Å from it, with z along the fault's normal.", "cell_ang": [[0.0, 8.438, 0.0], [-8.95, 0.0, 0.0], [-1.492, 0.0, 21.407]], "at_a_height_of_-0.91_ang": ["Ta 0.000 0.000 0.000", "Al -0.004 0.000 2.607", "Al 1.587 -2.248 -0.292", "Al 1.587 2.248 -0.292", "Al -1.589 -2.247 -0.291", "Al -1.589 2.247 -0.291", "Ru 2.792 0.000 -0.012", "Al -1.563 0.000 -2.325", "Ru -2.801 0.000 -0.008", "Al 1.557 0.000 -2.330", "Ru -0.001 -2.041 -2.184", "Ru -0.001 2.041 -2.184", "Ru 1.502 -2.067 2.145", "Ru 1.502 2.067 2.145", "Ru -1.505 -2.066 2.147", "Ru -1.505 2.066 2.147", "Al 3.005 0.000 2.441", "Al -3.005 0.000 2.444", "Ru 0.001 4.219 -0.002", "Ru 2.992 -2.109 -2.280", "Ru 2.992 2.109 -2.280", "Ru -2.993 -2.111 -2.281", "Ru -2.993 2.111 -2.281", "Ru -0.003 0.000 -4.345", "Ru 1.523 0.000 4.466", "Ru -1.525 0.000 4.469"], "at_the_reference": ["Ta 0.000 0.000 0.000", "Ru 0.002 -1.978 1.914", "Ru 0.002 1.978 1.914", "Al -1.615 0.000 2.245", "Al 1.619 0.000 2.244", "Al 1.597 -2.259 -0.088", "Al 1.597 2.259 -0.088", "Al -1.594 -2.261 -0.088", "Al -1.594 2.261 -0.088", "Al -1.569 0.000 -2.314", "Al 1.573 0.000 -2.312", "Ru -2.797 0.000 -0.057", "Ru 2.805 0.000 -0.057", "Ru 0.002 -2.023 -2.090", "Ru 0.002 2.023 -2.090", "Ru -2.988 -2.114 2.035", "Ru -2.988 2.114 2.035", "Ru 2.992 -2.114 2.035", "Ru 2.992 2.114 2.035", "Ru 0.003 0.000 4.198", "Ru 0.002 4.219 -0.054", "Ru -2.991 -2.109 -2.195", "Ru -2.991 2.109 -2.195", "Ru 2.994 -2.109 -2.196", "Ru 2.994 2.109 -2.196", "Ru 0.001 0.000 -4.299"]}, "notes_on_the_results": {"doubts": ["r²SCAN gave the host's atoms moments of up to 0.39 μB, though it isn't a magnet, and magnetised the fault even without a guest. It tends to overstate metals' magnetism.", "This is the straight path's top. Without a guest, a path that relaxes sideways is 9% lower in r²SCAN."]}, "run_times": ["r²SCAN relaxation of the perfect crystal, in the DFT code (2 atoms): 15 s on 8 vCPUs (AMD EPYC).", "r²SCAN single points of the perfect crystal, in the DFT code (20 atoms): 61 s on 8 vCPUs (AMD EPYC).", "r²SCAN relaxations and single points along a slip, in the DFT code (20 atoms): 681 s on 16 vCPUs (AMD EPYC).", "a search of a guest's sites and forms on the learned potential PET-MAD (120 atoms): 50 s on 16 vCPUs (Intel Xeon).", "r²SCAN runs of the wide cell without a guest, in the DFT code, 2 runs (120 atoms): 115 to 501 s each on 16 vCPUs (AMD EPYC, Intel Xeon).", "r²SCAN relaxation and single point of a guest at one site, in the DFT code, 5 runs (120 atoms): 1,392 to 4,851 s each on 32 vCPUs (AMD EPYC, AMD EPYC 9755, Intel Xeon).", "PBEsol search for the perfect crystal's volume, in the DFT code (2 atoms): 6 s on 8 vCPUs (AMD EPYC).", "PBEsol single points on r²SCAN's structures, in the DFT code, 4 runs (120 atoms): 566 to 880 s each on 32 vCPUs (AMD EPYC 9755, Intel Xeon).", "RPBE search for the perfect crystal's volume, in the DFT code (2 atoms): 9 s on 8 vCPUs (AMD EPYC).", "RPBE single points on r²SCAN's structures, in the DFT code, 4 runs (120 atoms): 730 to 884 s each on 32 vCPUs (AMD EPYC 9755, Intel Xeon)."]}